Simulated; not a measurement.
{"film": "amorphous In–Ga–Zn oxide (In:Ga:Zn = 5:1:6)", "defect": "one H in an oxygen vacancy", "series": "Single H atoms in oxygen vacancies in amorphous In–Ga–Zn oxide (In:Ga:Zn = 5:1:6), from site to site", "method": "Plane-wave PAW DFT in our DFT code, at the one k-point (¼, ¼, ¼) and at the film's own fixed lattice. r²SCAN found the structures, with the middle of a smooth cutoff at 330 eV in the searches and then at 540 eV. HSE06, DD-PBE0 and HISS are single points at those structures, at 510 eV. DD-PBE0 has 1/ε∞ = 0.256 of exact exchange, by the film's calculated ε∞, and HISS is a double range-separated hybrid. An even number of electrons was relaxed without spin, and then tested for a lower magnetic state in r²SCAN, but in the hybrids only at saddles with a narrow gap. \"HSE06, relaxed\" is no single point, but has each structure converged again in HSE06. At each charge DFT relaxed starting structures about the site, and for a full shell that stayed there a learned potential proposed more. The lowest form at the site was taken, which needn't be the lowest in the cell. Where hops were searched, it then settled, step by step, into any lower minimum that it reaches with its electrons kept, either over less than 0.2 eV or, if that minimum is no hop away, by a way no higher than its lowest hop. Values are for the settled form unless they say otherwise. Only forms with the H on metal were searched, and a hydroxyl beside trapped electrons may lie lower. Further electrons count as the defect's if a metal within 4.2 Å of the H has a good share of them, so their trap may be a new bond beside it. Some starts at −1 moved metals or an O by 1 to 3 Å to make room for one, and how fast such a form arises is unknown. The learned potential followed up only the first round of those starts, and only where that gave a new or lower form. A hop moves an O or H by over 1.5 Å to another site, or changes what an H is bonded to. It keeps any trapped electrons at every minimum and saddle on its way, and in r²SCAN has a barrier back of at least 0.15 eV. Its barrier is r²SCAN's highest saddle over the start, with no zero-point energy or correction for images. Where it has several, those within 0.1 eV of that one were tested too, and some lower ones, as where its prefactor is large. Its rate adds the waiting time over any of them that lengthens the wait by a quarter or more in some method. An untested one may still be the slowest. A rate is along that one way, and counts no time in any minimum but the start. A hop's end may fall further. A single hop may be undone, so these aren't the activation energies of diffusion. Climbing-image nudged elastic bands (NEBs) ran towards the likeliest neighbouring minima. A saddle was sought at each hump, and any that converged was relaxed down both sides, until saddles, or NEBs with no hump, joined the two ends, or a few rounds had run. The lowest hops found are given, with each sort of end in turn. Rates are from harmonic transition-state theory with quantum modes and no thermal expansion, times Skodje and Truhlar's tunnelling factor for a parabolic barrier. A prefactor is one saddle's rate divided by exp(−barrier/kT), so it includes the zero-point energy, which the barrier leaves out. Every method's rate has r²SCAN's prefactor, in which any other mode within 15 cm⁻¹ of zero counts as 15. The modes are the whole cell's, at the lower cutoff. Structures and charges are r²SCAN's. In, Ga and Zn count as bonded to O within 2.65, 2.35 and 2.5 Å, and to H within 2.45, 2.2 and 2.25. A bond to O is broken or made if it passes that by 0.15 Å on both sides. Coordinates are in Å from the O, the vacant site, the H or the middle of two H.", "film's_making": "The film is modelled by 7 cubic, periodic and stoichiometric cells of 162 atoms, with no surface and no hydrogen of their own. A learned potential cooled each from a melt, at 10 K/ps from 1,900 to 700 K, at no pressure. 1 more of this film's cells was dropped for beginning to crystallise. r²SCAN relaxed the cells to zero pressure, though a cube keeps a shear stress of about 1 GPa, and aged them: it put a vacancy (neutral, and +2) or a proton at each O, or a hydride beside each metal atom, relaxed, undid that and relaxed again, and kept any form that was over 0.04 eV lower with no O–O or metal–metal bond. A wider search can still find lower ones. A sputtered or ALD film isn't made so, and its structure may differ.", "known_errors": "At 34 sites r²SCAN's search was repeated with twice the effort and another seed. Of their 50 lowest barriers, 37 stayed within 0.05 eV. The rest moved by a median of 24%, and three several-fold, mostly as the defect began in another form. At the full cutoff and with opposite finite differences, 12 hops' r²SCAN prefactors moved by 0.08 of a decade (root mean square; 20%), but the harmonic approximation itself wasn't tested. Converged again in cells eight times as large, in r²SCAN at the lower cutoff, 61 barriers moved by 0.10 eV (root mean square; 12% of their mean), and most where the defect rearranges the film widely. Nine more had saddles whose filled level lay over r²SCAN's conduction edge or within 0.3 eV of it, and at least four of those ionised. Even with their electrons kept at the defect, the nine fell by 25% on average (17% in HSE06 at those structures), and two by over 75%. At the same structures, 31 r²SCAN barriers differed in VASP by 0.05 eV (root mean square; 6%). Against the RPA at the same structures, 36 barriers of defects with H were on average 12% lower in r²SCAN, and 7 to 8% in HSE06 and DD-PBE0, while HISS's scattered by 12%. For 24 of bare vacancies, the root mean square difference was 5% in HSE06 and DD-PBE0, 10% in r²SCAN and 14% in HISS.", "lab_check": "We found no measured barrier or rate that is known to be this defect's, so these values are unchecked. Models of films' anneals and transistors' drift that were built on like calculations have missed their tests against measurements.", "cell": {"atoms": "In30 Ga6 Zn36 O90", "side_Å": 12.73, "film's_density_g/cm³": 6.14}, "site": "cell 7, site 100 (In3Zn), an O that was chosen at random, apart from its cell's others", "charges": [{"charge": "+1", "start": {"vacant_O_site_in_the_perfect_film": {"its_metals_(and_how_many_O_each_has)": "Zn at 2.00 Å (4 O), In at 2.23 Å (5 O), In at 2.26 Å (5 O), In at 2.34 Å (5 O)", "Bader_charge_e": -1.29, "electron's_potential_energy_over_the_mean_at_O_eV": -0.17}, "hydrogen_is": "H on metal", "hydrogen": [{"nearest_O_Å": 2.728, "its_metals": "Zn at 1.74 Å (3 O), In at 2.00 Å (4 O)", "Bader_charge_e": -0.47}]}, "search": "36 relaxations at neighbouring places, 30 NEBs and 37 saddles", "hops": [{"hop": "H moves among the metals", "saddles_on_the_way": 1, "H_moves_Å": [3.87], "film's_change": {"furthest_move": "O by 2.80 Å", "move_over_0.5_Å": "2 O and 1 Zn", "bonds_broken": "3 In–O and 5 Zn–O", "bonds_made": "2 In–O and 1 Zn–O"}, "saddle": {"its_unstable_mode_moves_most": "O", "hydrogen": [{"nearest_O_Å": 2.367, "its_metals": "In at 1.88 Å (4 O), In at 2.02 Å (5 O)", "Bader_charge_e": -0.43}], "moving_O's_metals": "Zn at 1.94 Å (4 O), In at 2.07 Å (4 O), In at 2.25 Å (6 O), In at 2.62 Å (5 O)", "atoms_within_3.5_Å_of_the_moving_O_xyz": "O 0.00 0.00 0.00; Zn 0.27 0.52 -1.85; In -1.77 -1.08 0.10; In 1.99 0.21 1.03; Zn 1.40 -1.88 -0.88; H -2.38 0.54 0.84; O 2.29 0.01 -1.24; In -1.01 1.81 1.60; O 1.04 2.12 1.20; O -0.44 -2.72 -0.43; O 1.04 2.29 -2.26; Zn 1.28 3.09 -0.54; O -0.99 0.07 -3.26; O -1.93 -1.97 2.03; O 1.56 -0.78 2.98; O 3.00 -1.62 0.58; Zn -0.01 -2.18 2.69; O -0.93 0.71 3.29", "imaginary_wavenumber_cm⁻¹": 121}, "end": {"hydrogen_is": "H on metal", "hydrogen": [{"nearest_O_Å": 2.529, "its_metals": "Zn at 1.66 Å (3 O), Zn at 1.75 Å (4 O)", "Bader_charge_e": -0.42}]}, "end_over_the_start_eV": {"r²SCAN": -0.42, "HSE06": -0.41, "DD-PBE0": -0.4, "HISS": -0.35}, "barrier_eV": {"r²SCAN": 0.89, "HSE06": 0.93, "DD-PBE0": 0.94, "HISS": 1.05, "HSE06, relaxed": 0.94}, "barrier's_range_across_methods": {"eV": 0.16, "percent_of_their_mean": 17}, "repeats": [{"method": "Exact exchange with RPA correlation in our DFT code, on r²SCAN's orbitals, with a screening cutoff of 200 eV and at the same k-point and structures. The program warns of so coarse a mesh, but in one InGaZnO₄ cell a 2×2×2 one moved a level and two barriers by under 0.01 eV (about 1% of a barrier).", "barrier_eV": 0.93}], "zero-point_change_eV": -0.02, "rates": {"100 °C": {"prefactor_THz": 8.0, "log10_of_the_rate_per_second": {"r²SCAN": 0.9, "HSE06": 0.3, "DD-PBE0": 0.2, "HISS": -1.3, "HSE06, relaxed": 0.3}, "range_in_decades": 2.2, "H's_rate_over_D's": 1.0}, "250 °C": {"prefactor_THz": 7.9, "log10_of_the_rate_per_second": {"r²SCAN": 4.4, "HSE06": 3.9, "DD-PBE0": 3.8, "HISS": 2.8, "HSE06, relaxed": 3.9}, "range_in_decades": 1.6, "H's_rate_over_D's": 1.0}, "400 °C": {"prefactor_THz": 7.9, "log10_of_the_rate_per_second": {"r²SCAN": 6.3, "HSE06": 5.9, "DD-PBE0": 5.9, "HISS": 5.0, "HSE06, relaxed": 5.9}, "range_in_decades": 1.2, "H's_rate_over_D's": 1.0}}, "notes": ["At the end, relaxing in HSE06 led to another structure, with a move of 0.6 Å, so that has no value."]}, {"hop": "from H on metal to a hydroxyl", "saddles_on_the_way": 1, "H_moves_Å": [2.47], "film's_change": {"furthest_move": "In by 0.42 Å", "bonds_broken": "1 In–O"}, "saddle": {"its_unstable_mode_moves_most": "H", "hydrogen": [{"nearest_O_Å": 1.404, "next_O_Å": 2.7, "between_those_O_Å": 3.07, "nearest_O's_metals": "In at 2.09 Å (5 O), Zn at 2.11 Å (4 O), In at 2.13 Å (5 O)", "its_metals": "In at 2.07 Å (4 O), In at 2.36 Å (4 O)", "Bader_charge_e": -0.05}], "atoms_within_3.5_Å_of_the_moving_H_xyz": "H 0.00 0.00 0.00; O -0.20 0.86 -1.09; In -0.03 -1.98 0.60; Zn 1.52 -0.22 -1.68; In 0.55 0.85 2.13; In -1.60 -0.42 -2.07; O -1.34 1.67 1.65; O -1.78 -2.02 -0.71; In -0.82 2.69 -0.27; O 2.52 1.02 1.49; O 0.38 -1.08 -2.97; O 1.99 -2.14 1.38; O 3.12 -0.94 -0.75; O -3.16 0.60 -0.95; Zn 2.76 2.04 -0.21; O 1.19 3.23 0.09", "imaginary_wavenumber_cm⁻¹": 1289}, "end": {"hydrogen_is": "a hydroxyl", "hydrogen": [{"nearest_O_Å": 0.976, "next_O_Å": 1.96, "between_those_O_Å": 2.92, "nearest_O's_metals": "In at 2.12 Å (5 O), In at 2.19 Å (5 O)", "Bader_charge_e": 0.56}], "trapped_electrons": {"of_the_highest_filled_level": "In with 4 O has 15% (and gains 0.57 e), Zn with 3 O has 11% (and gains 0.27 e), In with 4 O has 6% (and gains 0.20 e)", "closest_of_those_metals": "In–Zn at 2.84 Å, against 3.07 in the perfect film"}}, "end_over_the_start_eV": {"r²SCAN": 0.22, "HSE06": 0.19, "DD-PBE0": 0.22, "HISS": 0.43, "HSE06, relaxed": 0.18}, "barrier_eV": {"r²SCAN": 1.17, "HSE06": 1.19, "DD-PBE0": 1.22, "HISS": 1.42, "HSE06, relaxed": 1.2}, "barrier's_range_across_methods": {"eV": 0.25, "percent_of_their_mean": 20}, "zero-point_change_eV": -0.06, "rates": {"100 °C": {"prefactor_THz": 240.0, "log10_of_the_rate_per_second": {"r²SCAN": -1.4, "HSE06": -1.7, "DD-PBE0": -2.1, "HISS": -4.8, "HSE06, relaxed": -1.8}, "range_in_decades": 3.3, "H's_rate_over_D's": 4.0}, "250 °C": {"prefactor_THz": 79.0, "log10_of_the_rate_per_second": {"r²SCAN": 2.6, "HSE06": 2.4, "DD-PBE0": 2.2, "HISS": 0.2, "HSE06, relaxed": 2.3}, "range_in_decades": 2.4, "H's_rate_over_D's": 2.2}, "400 °C": {"prefactor_THz": 54.0, "log10_of_the_rate_per_second": {"r²SCAN": 5.0, "HSE06": 4.8, "DD-PBE0": 4.6, "HISS": 3.1, "HSE06, relaxed": 4.8}, "range_in_decades": 1.8, "H's_rate_over_D's": 1.8}}}, {"hop": "H moves among the metals", "saddles_on_the_way": 1, "H_moves_Å": [4.0], "film's_change": {"furthest_move": "O by 1.23 Å", "move_over_0.5_Å": "3 O and 1 Zn", "bonds_broken": "3 In–O and 2 Zn–O", "bonds_made": "2 In–O and 1 Zn–O"}, "saddle": {"its_unstable_mode_moves_most": "H", "hydrogen": [{"nearest_O_Å": 2.492, "its_metals": "In at 1.91 Å (4 O)", "Bader_charge_e": -0.42}], "atoms_within_3.5_Å_of_the_moving_H_xyz": "H 0.00 0.00 0.00; In 1.46 -1.11 -0.55; Zn -1.62 -1.07 -1.23; Zn -1.18 2.14 -0.27; O 0.05 -1.17 -2.20; O 0.64 2.56 0.47; O 1.28 -2.12 1.32; O -0.67 0.52 2.71; O -1.34 1.46 -2.14; O 3.15 -0.32 0.40; O -1.86 -2.61 0.02; In 2.48 1.73 1.09; Zn -0.10 -3.33 0.67; In 1.04 -0.85 3.14; In 0.25 0.60 -3.39", "imaginary_wavenumber_cm⁻¹": 157}, "end": {"hydrogen_is": "H on metal", "hydrogen": [{"nearest_O_Å": 2.49, "its_metals": "Zn at 1.66 Å (3 O), Zn at 1.73 Å (4 O)", "Bader_charge_e": -0.41}]}, "end_over_the_start_eV": {"r²SCAN": 0.48, "HSE06": 0.5, "DD-PBE0": 0.51, "HISS": 0.56, "HSE06, relaxed": 0.5}, "barrier_eV": {"r²SCAN": 1.17, "HSE06": 1.25, "DD-PBE0": 1.27, "HISS": 1.45, "HSE06, relaxed": 1.26}, "barrier's_range_across_methods": {"eV": 0.28, "percent_of_their_mean": 22}, "zero-point_change_eV": -0.06, "rates": {"100 °C": {"prefactor_THz": 42.0, "log10_of_the_rate_per_second": {"r²SCAN": -2.2, "HSE06": -3.3, "DD-PBE0": -3.5, "HISS": -6.0, "HSE06, relaxed": -3.4}, "range_in_decades": 3.7, "H's_rate_over_D's": 1.3}, "250 °C": {"prefactor_THz": 30.0, "log10_of_the_rate_per_second": {"r²SCAN": 2.2, "HSE06": 1.4, "DD-PBE0": 1.3, "HISS": -0.5, "HSE06, relaxed": 1.3}, "range_in_decades": 2.7, "H's_rate_over_D's": 1.2}, "400 °C": {"prefactor_THz": 26.0, "log10_of_the_rate_per_second": {"r²SCAN": 4.6, "HSE06": 4.0, "DD-PBE0": 3.9, "HISS": 2.6, "HSE06, relaxed": 4.0}, "range_in_decades": 2.1, "H's_rate_over_D's": 1.2}}}]}], "note_on_the_runs": "A run of rough relaxations has up to four, with the time of all and the steps of the longest.", "run_times": ["rough r²SCAN relaxations of a search, in our DFT code, 9 runs (162 atoms): 286 to 481 s each on 8 vCPUs (AMD EPYC).", "rough r²SCAN bands, with their saddles and descents, in our DFT code, 30 runs (162 atoms): 280 to 2,236 s each on 8 vCPUs (AMD EPYC).", "r²SCAN saddle search and single point, in our DFT code, 3 runs (162 atoms): 290 to 350 s each on 8 vCPUs (AMD EPYC).", "single points in HSE06, DD-PBE0, HISS, with the search for lower states, in our DFT code, 6 runs (162 atoms): 35 to 89 s each on one H200.", "HSE06 saddle search and single point, in our DFT code, 3 runs (162 atoms): 24 to 43 s each on one H200.", "r²SCAN relaxation and single point, in our DFT code, 3 runs (162 atoms): 249 to 325 s each on 8 vCPUs (AMD EPYC).", "HSE06 relaxation and single point, in our DFT code, 3 runs (162 atoms): 29 s each on one H200.", "the whole cell's rough r²SCAN force constants, by finite differences, in our DFT code, 4 runs (162 atoms): 171 to 209 s each on one H200.", "single point with r²SCAN, then the RPA, in our DFT code, 2 runs (162 atoms): 79 to 85 s each on one H200."]}